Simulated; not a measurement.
{"material": "Pm-3m TiRu(100) on F-43m InSb(100)", "family": "metals on semiconductors and insulators", "design": {"substrate": "InSb", "film": "TiRu", "fit": 1}, "method": "One abrupt interface between two stoichiometric slabs in vacuum, at 0 K, with the film strained to the substrate. Indices are on the axes of each space group's standard setting. Each crystal was relaxed beforehand in r²SCAN+rVV10 in VASP. The learned potential PET-MAD ranked its faces and endings, and with D3 chose the arrangement, and but for magnetic metals and some other magnets set the film's thinning and inner displacements and each slab's far face, which DFT holds as they are. r²SCAN+rVV10 in our DFT code (PAW, 480 eV, dipole correction) relaxed up to 6 Å on each side of the interface, and the same atoms of each slab alone, for up to three pairs of endings. The values are those of the pair with the highest work of separation less the cost of its two cuts, which is the potential's less what the bare slabs gain in DFT. Band edges are those of the unstrained bulk crystals in HSE06, plus any spin–orbit shift from r²SCAN in VASP, lined up by the atoms' potentials in each slab's middle, and followed to the interface along any field there.", "check_against_measurements": {"summary": "The barriers were compared with published measurements on 249 pairs, whatever face was measured and with a pair's two barriers related by its measured gap, and were 0.45 eV off for electrons and 0.53 for holes (root mean square), with the largest misses on wide gaps. Their differences between two substrates under one metal beat predicting none, though for electrons only narrowly without the gaps of over 5 eV, but those between two metals on one substrate didn't: they were 0.44 eV off against 0.38, though 70% of those measured at 0.2 eV or more had the right sign. The works were compared with those of 62 pairs, mostly from liquid drops on ceramics or glass and then raised by 28% (the median by which the solid metals' calculated surface energies exceed their liquids' measured surface tensions), and were 0.76 J/m² too high on average, most of all on nitrides, SiC and diamond, and their differences were worse than predicting none (1.04 against 0.54 J/m²). The dipole is unchecked. Where two metals' barriers were calculated to differ by 0.65 eV or more, the measured difference was typically a third of that, so a ranking of metals is the calculation's, and may not hold in real contacts. The 25 electron barriers that were calculated at 0.6 eV or less, with 1.5 eV or more for holes, were 0.5 eV too low on average. About a fifth of the library was added after this comparison: most of its magnets, ordered alloys and semimetals, every crystal of over 24 atoms, and those with Pr, Nd or a noble gas. Eleven electron barriers with those metals, seven of them Cr's, were then 0.77 eV off, or 0.43 without Cr on BN, which was 2.2 eV too low. Three more were stopped unfinished.", "properties": {"electron barrier": {"bar": "missed, with an error in a change of substrate of 0.63 eV, against a bar of 0.40 and 1.31 for predicting no change", "least_change_taken_as_resolved": "0.65 eV"}, "hole barrier": {"bar": "missed, with an error in a change of substrate of 0.80 eV, against a bar of 0.40 and 1.71 for predicting no change", "least_change_taken_as_resolved": "0.8 eV"}}, "failed": {"a barrier's change between two metals on one substrate": "an error of 0.44 eV, against a bar of 0.40 and 0.38 for predicting no change", "work of separation": "an error in a change of 1.04 J/m², against a bar of 0.45 and 0.54 for predicting no change"}}, "known_limit": "Against measurements of liquid metals on crystals with a gap, this method's works of separation did worse than predicting no change. They are those of ideal, clean faces, and can be many times the measured ones, above all on diamond, SiC and nitrides. Our DFT code often warns that a k-mesh, which is shifted off Γ, lacks the crystal's symmetry. For 107 bulk crystals with that warning, the HSE06 gaps were within 0.1 eV of VASP's. Its effect on the slabs is untested.", "warnings": ["Nothing tests how far the two crystals would react in time, or whether this interface could be grown. Other faces, endings or oxygen contents can give very different values."], "caution": "Some of these results are doubtful; see the notes after them.", "substrate": {"formula": "InSb", "space_group": "F-43m", "lattice_lengths_A": [6.528, 6.528, 6.528], "face": "(100)", "cells_in_the_ending": 2, "outer_planes_before_relaxing": "In, Sb₂ at 1.6 Å", "on_the_relaxed_bare_face": "each element's outermost atom lies at a depth of 0.0 Å for In and 0.1 Å for Sb", "hse06_gap_eV": 0.09, "r2scan_rvv10_gap_without_spin_orbit_coupling_eV": 0.09, "spin_orbit_coupling_included": true, "bare_ionisation_energy_eV": 4.38, "bare_electron_affinity_eV": 4.29}, "film": {"formula": "TiRu", "space_group": "Pm-3m", "lattice_lengths_A": [3.064, 3.064, 3.064], "face": "(100)", "cells_in_the_ending": 1, "outer_planes_before_relaxing": "Ru, Ti at 1.5 Å", "on_the_relaxed_bare_face": "each element's outermost atom lies at a depth of 0.0 Å for Ru and 1.3 Å for Ti", "note": "The lattice lengths are the unstrained crystal's, and the bare levels the strained film's.", "bare_work_function_eV": 3.96}, "fit": "9 cells of TiRu(100) on 4 of InSb(100), with [001] along [01-1], in 85.2 Å² and 128 atoms; the film is strained by +0.4% and +0.4% in the plane and +0.0% along its normal", "values": {"electron_barrier_eV": -0.01, "hole_barrier_eV": 0.09, "work_of_separation_J_per_m2": 3.14, "shortest_distance_across_A": 2.64, "interface_dipole_eV": -0.32}, "standard_errors": {"electron_barrier_eV": 0.2, "hole_barrier_eV": 0.2, "interface_dipole_eV": 0.2}, "definitions": {"electron_barrier_eV": "The substrate's conduction edge less the Fermi level.", "hole_barrier_eV": "The Fermi level less the substrate's valence edge.", "work_of_separation_J_per_m2": "The energy to part the interface into two relaxed slabs, with the film still strained.", "shortest_distance_across_A": "The shortest distance between an atom of the substrate and one of the film.", "interface_dipole_eV": "How far joining raises the film's levels against the substrate's, from where a common vacuum level puts them.", "standard_errors": "Rough allowances for tied endings, a field in a slab, charge in r²SCAN's bands or a semimetal's gap on the k-mesh. They aren't statistical, and leave out the method's own error."}, "search": ["the learned potential PET-MAD, with D3's dispersion, relaxed 32 placings of 4 pairs of endings, and has a work of separation of 3.29 J/m² for this one", "InSb(100) is made neutral by a partly filled outer plane, and ends, before relaxing and in 2 cells of its face, in In, Sb₂ at 1.6 Å", "TiRu ends, before relaxing and in one cell of its face, in Ru, Ti at 1.5 Å"], "other_endings": ["in the same DFT with InSb ending in Sb, In₂ at 1.6 Å, which ranks 0.16 J/m² behind: electron barrier 0.16 eV, hole barrier −0.07 eV, dipole −1.28 eV and work of separation 3.27 J/m², with a bare ionisation energy of 5.17 eV for InSb and Ru–Sb nearest across (its joined cell's furthest atom, of Sb, moved 3.10 Å; less sure, for a field in a slab, a negative barrier, a rearranged joined cell, the start of a reaction or of mixing and a slab that may have changed form)", "in the same DFT with TiRu ending in Ti, Ru at 1.5 Å, which ranks 0.57 J/m² behind: electron barrier −0.09 eV, hole barrier 0.18 eV, dipole −0.17 eV and work of separation 2.60 J/m², with a bare work function of 4.03 eV for TiRu and Ti–Sb nearest across (its joined cell's furthest atom, of In, moved 2.89 Å; less sure, for charge in r²SCAN's own bands, a negative barrier, a rearranged joined cell, a rearranged bare slab and the start of a reaction or of mixing)"], "bonding": "shortest distance across 2.64 Å (Ru–Sb, the film's atom first); contacts within 1.17 times their covalent radii and 0.7 Å of both atoms' shortest: Ru–Sb 18.8 per nm² at 2.64–2.79 Å, Ru–In 18.8 per nm² at 2.71–3.32 Å, Ti–Sb 4.7 per nm² at 3.06–3.18 Å, Ti–In 3.5 per nm² at 3.22–3.26 Å", "structure": {"cell_A": [[0.0, 9.231, 0.0], [-9.231, 0.0, 0.0], [0.0, 0.0, 44.8]], "symbols": "In Sb Sb In In Sb Sb In In Sb Sb In In Sb Sb In In Sb Sb In In Sb Sb In In Sb Sb In In Sb Sb In In Sb Sb In In Sb Sb In In Sb Sb In In Sb Sb In In Sb Sb In In Sb Sb In Ti Ru Ti Ru Ti Ru Ti Ru Ti Ru Ti Ru Ti Ru Ti Ru Ti Ru Ti Ru Ti Ru Ti Ru Ti Ru Ti Ru Ti Ru Ti Ru Ti Ru Ti Ru Ti Ru Ti Ru Ti Ru Ti Ru Ti Ru Ti Ru Ti Ru Ti Ru Ti Ru Ti Ru Ti Ru Ti Ru Ti Ru Ti Ru Ti Ru Ti Ru Ti Ru Ti Ru", "substrate_atoms": 56, "positions_from_the_learned_potential_A": [[-2.29, 6.9, 6.63], [-0.36, 2.31, 6.6], [-8.83, 6.92, 6.6], [-9.23, 9.23, 8.3], [-9.23, 4.61, 8.3], [-6.92, 4.6, 9.95], [-2.3, 4.63, 9.95], [-2.31, 6.92, 11.57], [-2.31, 2.31, 11.57], [-9.23, 2.31, 13.2], [-9.23, 6.92, 13.2], [-0.0, 0.0, 14.83], [0.0, 4.62, 14.83], [-6.92, 4.62, 16.46], [-2.31, 4.62, 16.46], [-6.92, 2.31, 18.1], [-2.31, 2.31, 18.1], [-0.0, 2.31, 19.73], [0.0, 6.92, 19.73], [-0.0, 0.0, 21.36], [0.0, 4.62, 21.36], [-6.95, 5.46, 22.86], [-2.38, 3.85, 22.95], [-7.18, 2.79, 23.54], [-5.94, 9.1, 25.86], [-9.02, 3.25, 25.93], [-9.04, 0.08, 25.99], [-8.6, 6.29, 25.7], [-6.9, 2.29, 6.63], [-4.98, 6.92, 6.6], [-4.21, 2.31, 6.6], [-4.61, 4.61, 8.3], [-4.61, 9.23, 8.3], [-2.3, 9.22, 9.95], [-6.92, 0.01, 9.95], [-6.92, 2.31, 11.57], [-6.92, 6.92, 11.57], [-4.62, 6.92, 13.2], [-4.62, 2.31, 13.2], [-4.62, 4.62, 14.83], [-4.62, 0.0, 14.83], [-2.31, 0.0, 16.46], [-6.92, 0.0, 16.46], [-2.31, 6.92, 18.1], [-6.92, 6.92, 18.1], [-4.62, 6.92, 19.73], [-4.62, 2.31, 19.73], [-4.62, 4.62, 21.36], [-4.62, 0.0, 21.36], [-2.32, 9.1, 23.02], [-6.86, 0.06, 23.06], [-1.47, 6.47, 23.66], [-2.84, 3.24, 25.79], [-2.99, 6.33, 26.1], [-5.87, 3.32, 26.05], [-2.92, 0.22, 25.83], [-9.02, 3.23, 38.2], [-7.48, 4.77, 36.8], [-9.02, 3.23, 35.21], [-7.48, 4.77, 33.71], [-9.02, 3.23, 32.15], [-7.48, 4.77, 30.67], [-9.01, 3.22, 29.08], [-7.5, 4.71, 27.69], [-9.02, 6.31, 38.2], [-7.48, 7.84, 36.8], [-9.02, 6.31, 35.21], [-7.48, 7.85, 33.71], [-9.02, 6.31, 32.15], [-7.48, 7.84, 30.68], [-9.03, 6.31, 29.04], [-7.53, 7.85, 27.71], [-9.02, 0.16, 38.2], [-7.48, 1.69, 36.8], [-9.02, 0.15, 35.21], [-7.48, 1.69, 33.71], [-9.02, 0.15, 32.16], [-7.48, 1.69, 30.65], [-9.02, 0.14, 29.09], [-7.5, 1.69, 27.63], [-5.94, 3.23, 38.2], [-4.4, 4.77, 36.8], [-5.94, 3.23, 35.21], [-4.4, 4.77, 33.71], [-5.94, 3.23, 32.16], [-4.41, 4.77, 30.67], [-5.94, 3.22, 29.11], [-4.38, 4.75, 27.7], [-5.94, 6.31, 38.2], [-4.4, 7.84, 36.8], [-5.94, 6.31, 35.21], [-4.4, 7.85, 33.71], [-5.95, 6.31, 32.15], [-4.41, 7.84, 30.68], [-5.94, 6.31, 29.02], [-4.39, 7.85, 27.72], [-5.94, 0.16, 38.2], [-4.4, 1.69, 36.8], [-5.94, 0.15, 35.21], [-4.4, 1.69, 33.71], [-5.94, 0.15, 32.15], [-4.41, 1.69, 30.66], [-5.95, 0.15, 29.06], [-4.42, 1.7, 27.65], [-2.86, 3.23, 38.2], [-1.33, 4.77, 36.8], [-2.87, 3.23, 35.21], [-1.33, 4.77, 33.71], [-2.87, 3.23, 32.15], [-1.33, 4.77, 30.67], [-2.87, 3.23, 29.05], [-1.32, 4.77, 27.66], [-2.86, 6.31, 38.2], [-1.33, 7.84, 36.8], [-2.87, 6.31, 35.21], [-1.33, 7.85, 33.71], [-2.87, 6.31, 32.17], [-1.33, 7.84, 30.67], [-2.87, 6.31, 29.12], [-1.36, 7.86, 27.67], [-2.86, 0.16, 38.2], [-1.33, 1.69, 36.8], [-2.87, 0.15, 35.21], [-1.33, 1.69, 33.71], [-2.87, 0.15, 32.15], [-1.33, 1.69, 30.66], [-2.87, 0.13, 29.06], [-1.3, 1.71, 27.63]], "relaxed_positions_A": [[-2.29, 6.9, 6.63], [-0.36, 2.31, 6.6], [-8.83, 6.92, 6.6], [-9.23, 9.23, 8.3], [-9.23, 4.61, 8.3], [-6.92, 4.6, 9.95], [-2.3, 4.63, 9.95], [-2.31, 6.92, 11.57], [-2.31, 2.31, 11.57], [-9.23, 2.31, 13.2], [-9.23, 6.92, 13.2], [0.0, 0.0, 14.83], [0.0, 4.62, 14.83], [-6.92, 4.62, 16.46], [-2.31, 4.62, 16.46], [-6.92, 2.31, 18.1], [-2.31, 2.31, 18.1], [0.0, 2.31, 19.73], [0.0, 6.92, 19.73], [0.0, 0.0, 21.36], [0.0, 4.62, 21.36], [-6.94, 5.46, 22.88], [-2.37, 3.87, 22.95], [-7.18, 2.75, 23.53], [-5.95, 9.08, 25.9], [-9.05, 3.28, 25.95], [-9.04, 0.08, 25.97], [-8.46, 6.3, 25.66], [-6.9, 2.29, 6.63], [-4.98, 6.92, 6.6], [-4.21, 2.31, 6.6], [-4.61, 4.61, 8.3], [-4.61, 9.23, 8.3], [-2.3, 9.22, 9.95], [-6.92, 0.01, 9.95], [-6.92, 2.31, 11.57], [-6.92, 6.92, 11.57], [-4.62, 6.92, 13.2], [-4.62, 2.31, 13.2], [-4.62, 4.62, 14.83], [-4.62, 0.0, 14.83], [-2.31, 0.0, 16.46], [-6.92, 0.0, 16.46], [-2.31, 6.92, 18.1], [-6.92, 6.92, 18.1], [-4.62, 6.92, 19.73], [-4.62, 2.31, 19.73], [-4.62, 4.62, 21.36], [-4.62, 0.0, 21.36], [-2.32, 9.12, 23.02], [-6.87, -0.01, 23.06], [-1.39, 6.5, 23.71], [-2.84, 3.22, 25.85], [-3.0, 6.32, 26.1], [-5.88, 3.32, 26.07], [-2.92, 0.21, 25.88], [-9.02, 3.22, 38.21], [-7.48, 4.75, 36.82], [-9.02, 3.22, 35.23], [-7.49, 4.76, 33.72], [-9.03, 3.22, 32.18], [-7.49, 4.76, 30.7], [-9.02, 3.22, 29.12], [-7.51, 4.7, 27.72], [-9.02, 6.3, 38.21], [-7.48, 7.83, 36.82], [-9.02, 6.3, 35.23], [-7.49, 7.84, 33.72], [-9.02, 6.3, 32.18], [-7.49, 7.84, 30.71], [-9.03, 6.3, 29.1], [-7.54, 7.86, 27.75], [-9.02, 0.15, 38.21], [-7.48, 1.68, 36.82], [-9.02, 0.14, 35.23], [-7.49, 1.68, 33.72], [-9.02, 0.14, 32.19], [-7.49, 1.68, 30.69], [-9.03, 0.14, 29.12], [-7.52, 1.69, 27.65], [-5.94, 3.22, 38.21], [-4.41, 4.75, 36.82], [-5.95, 3.22, 35.23], [-4.41, 4.76, 33.72], [-5.95, 3.22, 32.19], [-4.41, 4.76, 30.7], [-5.95, 3.22, 29.14], [-4.38, 4.74, 27.73], [-5.94, 6.3, 38.21], [-4.41, 7.83, 36.82], [-5.95, 6.3, 35.23], [-4.41, 7.84, 33.72], [-5.95, 6.3, 32.17], [-4.41, 7.84, 30.71], [-5.95, 6.3, 29.09], [-4.39, 7.84, 27.75], [-5.94, 0.15, 38.21], [-4.41, 1.68, 36.82], [-5.95, 0.14, 35.23], [-4.41, 1.68, 33.72], [-5.95, 0.14, 32.18], [-4.41, 1.68, 30.69], [-5.95, 0.14, 29.11], [-4.44, 1.69, 27.7], [-2.87, 3.22, 38.21], [-1.33, 4.75, 36.82], [-2.87, 3.22, 35.23], [-1.33, 4.76, 33.72], [-2.87, 3.22, 32.18], [-1.33, 4.76, 30.7], [-2.87, 3.23, 29.11], [-1.35, 4.77, 27.72], [-2.87, 6.3, 38.21], [-1.33, 7.83, 36.82], [-2.87, 6.3, 35.23], [-1.33, 7.84, 33.72], [-2.87, 6.3, 32.19], [-1.33, 7.84, 30.7], [-2.87, 6.3, 29.15], [-1.35, 7.84, 27.69], [-2.87, 0.15, 38.21], [-1.33, 1.68, 36.82], [-2.87, 0.14, 35.23], [-1.33, 1.68, 33.72], [-2.87, 0.15, 32.18], [-1.33, 1.68, 30.69], [-2.87, 0.13, 29.11], [-1.3, 1.69, 27.68]], "largest_force_eV_per_A": 0.024}, "notes_on_the_results": {"warnings": ["InSb's bare levels, and so the dipole, are those of its partly filled plane, and may be far from a real surface's. So may the line-up, where the crystals hardly bond.", "r²SCAN inverts InSb's bands, at least with spin–orbit coupling, so its shifts are those of its p and s levels at Γ, which were told apart once beforehand. Its edges are less sure for that.", "The Fermi level has reached r²SCAN's own conduction band, whose carriers hold it back, so the barriers are less sure. The edges are read just behind the relaxed atoms.", "A negative barrier's size isn't reliable, since the edges were corrected after the charge had settled, and the k-mesh misses the band's extremum. It means that there is little or no barrier, and that the other is about the gap.", "The joined cell has rearranged, moving an atom of In in InSb by 2.9 Å, and another search could end elsewhere.", "Alone, the slab of InSb has rearranged, moving an atom of In by 1.4 Å. Its bare levels are that slab's, and the work is measured against it."]}, "run_times": ["structure search with the learned potential PET-MAD and D3 (128 atoms): 405 s on 16 vCPUs (AMD EPYC).", "r²SCAN+rVV10 potentials and edges of a bulk crystal in our DFT code (2 atoms): 5 s on 16 vCPUs (AMD EPYC).", "HSE06 band edges of a bulk crystal in our DFT code (2 atoms): 6 s on 16 vCPUs (AMD EPYC).", "r²SCAN+rVV10 relaxation of a slab in our DFT code, 7 runs (56 to 128 atoms): 73 to 914 s each on 16 vCPUs (AMD EPYC, Intel Xeon).", "r²SCAN+rVV10 single point of a slab in our DFT code, 3 runs (128 atoms): 229 to 291 s each on 60 vCPUs (Intel Xeon).", "r²SCAN+rVV10 single point of a slab in our DFT code, 4 runs (56 to 72 atoms): 78 to 110 s each on 16 vCPUs (AMD EPYC)."]}